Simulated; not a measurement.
{"reaction": "Ir(acac)(cod) + AlH(CH3)2 → IrH(cod) + Al(acac)(CH3)2", "what": "Exchange of ligands in the gas: acac on Ir changes places with H on the Al of AlH(CH3)2.", "abbreviations": {"acac": "acetylacetonate, C5H7O2", "cod": "1,5-cyclooctadiene, C8H12"}, "about": "One reaction of two uncharged molecules in the gas. The first is a precursor for atomic layer or chemical vapour deposition, a fragment of one or the product of its earlier exchanges, and the other a co-reactant, etchant, by-product or radical that it may meet. Such reactions run where doses overlap, and are only analogues of those on a surface. The reaction was listed by rule, so the same pair may react faster in another way, and its molecules may never have been made. Each is taken as a monomer, though some, such as BH3 and many of Al's, dimerise. Formulas show which atoms are joined, and no multiple bonds.", "method": {"program": "PySCF 2.15.1, in Gaussian basis sets with density fitting. Elements beyond Kr have scalar-relativistic core potentials, and lighter ones no relativity.", "search": "The learned potential OrbMol-v2 searched each molecule's shapes, conformers and spins. It sought the path from random guesses with the bonds half made, and by drawing the free molecules together, and followed each saddle down on both sides. Isomers of one complex are taken to interconvert freely.", "structures": "The lowest few forms of each molecule and the lowest path's saddles were relaxed in ωB97X-D3(BJ), in def2-TZVP with def2-SVP on C and H. So were that path's intermediates, and the reactants' complex and the deepest one where the potential binds them by over 34 kJ/mol, in one whole spin. That functional also gave the harmonic vibrations (by finite differences), the dipoles, the Mayer bond orders and the Hirshfeld charges, whose free atoms are spherical, spin-restricted Hartree–Fock ones.", "energies": "Single points on those structures in def2-TZVPD, with no counterpoise correction. ωB97M-V is the main method, and each molecule has the spin that is lowest in it. Open shells are unrestricted, and so is a singlet saddle, pair's complex or molecule with a partly filled d shell, where ωB97X-D3(BJ) finds that lower. Those states were tested for stability only in that functional, from which the others start. The d⁰ molecules of Cr, Ru and Os were tested too, unless a doubt says otherwise, but are taken as open shells only where all four functionals prefer that by 8 kJ/mol or more, since exact exchange favours it. Other singlet molecules are restricted and untested. r²SCAN has no exact exchange, and usually puts barriers too low. Spin–orbit coupling is left out, but for the levels of free O, OH and halogen atoms, which are from separate first-order PBE0 runs in our DFT code.", "thermal_terms": "Ideal gases at 1 bar, of rigid rotors with unscaled harmonic vibrations, each in one conformer. The entropy of modes under about 100 cm⁻¹ is damped by Grimme's formula. All the methods share these terms.", "rates": "Transition-state theory from the free reactants over each saddle, with Eckart's tunnelling. That is in series with their meeting, as hard spheres 5 Å across, and with the products' parting, by detailed balance with such a meeting (or for a single product, with its falling apart at kT/h). They're forward rates, in the limit of high pressure, with any complex in a steady state. An error of 10 kJ/mol changes one eightfold at 300 °C. The shared entropies' error can be tenfold too, and isn't in the spread."}, "known_errors": ["Against measurements on small molecules, ωB97M-V missed three of our five marks. Its reaction enthalpies are off by 7 kJ/mol on average (8%) in 27 cases with no transition metal, which passed, and by 20 (24%) in 14 with one, which missed. Its 16 rates of abstraction are off threefold on average, which passed. Its 12 other rates are off twentyfold, and their changes between like cases by 106%, which missed. The worst are its only two of transition metals: Ti(NMe2)4 with NH3 is ten million times too slow, for no known reason, and Fe(CO)4 with H2, which changes spin, 20,000 times too fast. Its 20 activation energies are off by 7 kJ/mol (42%), which missed. In that order CCSD(T), which lacks that Ti case, is off by 6%, 16%, elevenfold, eightfold and 21%. Four more cases have no calculated rate. Nearly all the rates are of silanes and germanes, and none is of Mo, W, Ru, Rh or Ir, nor of an exchange between centres, a silylation, an addition to an oxo or a transfer of O.", "In 47 random cases with a rate, most of them small, a separate search from other random starts gave one over ten times higher in 1 (2%), by 300,000 times, and over ten times lower in 2.", "DFT refines only the potential's lowest saddle for a stage, unless that fails. "], "molecules": {"Ir(acac)(cod)": {"spin": "singlet", "reacting_bonds": ["Ir–O 2.06 Å, order 0.44; summed over that group's 2 donor atoms, 0.87"], "charges_e": ["Ir +0.20"], "dipole_D": 1.87, "symmetry_number": 2}, "AlH(CH3)2": {"spin": "singlet", "reacting_bonds": ["Al–H 1.59 Å, order 0.94"], "charges_e": ["Al +0.55"], "dipole_D": 0.75, "symmetry_number": 2}, "IrH(cod)": {"spin": "singlet", "reacting_bonds": ["Ir–H 1.64 Å, order 0.91"], "charges_e": ["Ir +0.16"], "dipole_D": 2.11, "symmetry_number": 1}, "Al(acac)(CH3)2": {"spin": "singlet", "reacting_bonds": ["Al–O 1.85 Å, order 0.67; summed over that group's 2 donor atoms, 1.34"], "charges_e": ["Al +0.50"], "dipole_D": 4.59, "symmetry_number": 2}}, "reaction_enthalpy_at_298_K_kJ_mol": {"ωB97M-V": -62.6, "PW6B95-D3(BJ)": -69.0, "PBE0-D3(BJ)": -65.7, "r²SCAN-D4": -66.1, "range": "6.4 kJ/mol, 10% of their mean size", "signs": "agree"}, "of_which_zero_point_kJ_mol": 3.0, "reaction_entropy_at_298_K_J_mol_K": 11.5, "ωB97M-V_reaction_free_energy_at_1_bar_kJ_mol": {"100 °C": -67.5, "200 °C": -69.5, "300 °C": -71.6, "400 °C": -73.8}, "paths": [{"whole_spin": "singlet", "tries": 96, "path": "The lowest found. A lower one may exist.", "stages": [{"no_saddle_in_DFT": "On the potential the free reactants can fall together into an intermediate with both the old and the new bonds with no barrier. ωB97X-D3(BJ) single points at 24 places on that approach, from +6 to -163 kJ/mol over those molecules in their lowest spins, rise by 10 kJ/mol, so there may be a barrier of up to about that, but a search from their top found no saddle of this reaction."}, {"no_saddle_in_DFT": "The potential has one between an intermediate with both the old and the new bonds and the products' complex. DFT converged no saddle from it.", "electronic_energy_of_the_potentials_saddle_over_the_free_reactants_kJ_mol": {"ωB97M-V": -146.5, "PW6B95-D3(BJ)": -156.4, "PBE0-D3(BJ)": -145.7, "r²SCAN-D4": -145.6, "range": "10.8 kJ/mol, 7% of their mean size", "signs": "agree"}}], "lowest_complexes_found": [{"what": "the products' complex", "enthalpy_over_the_free_reactants_at_298_K_kJ_mol": {"ωB97M-V": -248.4, "PW6B95-D3(BJ)": -249.2, "PBE0-D3(BJ)": -250.8, "r²SCAN-D4": -250.1, "range": "2.4 kJ/mol, 1% of their mean size", "signs": "agree"}, "entropy_at_298_K_J_mol_K": -195.0, "parting": ["Ir–O 3.41 Å, order 0.00", "Al–H 1.96 Å, order 0.32"], "forming": ["Ir–H 1.66 Å, order 0.66", "Al–O 1.86 Å, order 0.71; summed over that group's 2 donor atoms, 1.40"], "other_bonds_between_the_two": ["Ir–Al 2.41 Å, order 0.62", "Ir–C 2.10 Å, order 0.77"], "charge_on_the_first_reactants_atoms_e": -0.01}, {"what": "an intermediate with both the old and the new bonds", "enthalpy_over_the_free_reactants_at_298_K_kJ_mol": {"ωB97M-V": -148.2, "PW6B95-D3(BJ)": -154.5, "PBE0-D3(BJ)": -152.8, "r²SCAN-D4": -156.1, "range": "7.9 kJ/mol, 5% of their mean size", "signs": "agree"}, "entropy_at_298_K_J_mol_K": -185.0, "parting": ["Ir–O 2.06 Å, order 0.37", "Al–H 1.91 Å, order 0.33"], "forming": ["Ir–H 1.66 Å, order 0.62", "Al–O 1.84 Å, order 0.66"], "other_bonds_between_the_two": ["Ir–Al 2.58 Å, order 0.38"], "charge_on_the_first_reactants_atoms_e": 0.13}, {"what": "the reactants' complex", "enthalpy_over_the_free_reactants_at_298_K_kJ_mol": {"ωB97M-V": -73.4, "PW6B95-D3(BJ)": -68.5, "PBE0-D3(BJ)": -71.6, "r²SCAN-D4": -68.8, "range": "4.9 kJ/mol, 7% of their mean size", "signs": "agree"}, "entropy_at_298_K_J_mol_K": -181.9, "parting": ["Ir–O 2.26 Å, order 0.25; summed over that group's 2 donor atoms, 0.46", "Al–H 1.70 Å, order 0.52"], "forming": ["Ir–H 1.69 Å, order 0.41", "Al–O 3.09 Å, order 0.04; summed over that group's 2 donor atoms, 0.07"], "other_bonds_between_the_two": ["Ir–Al 2.95 Å, order 0.16", "C–Al 2.11 Å, order 0.53"], "charge_on_the_first_reactants_atoms_e": 0.1}]}], "rates": {"no_saddle": "The methods enter only by the reaction's free energy, so their agreement says nothing of the rate's error.", "°C": [100, 200, 300, 400], "log10_rate_constant_cm3_per_molecule_and_s": {"hard spheres": [-9.5, -9.5, -9.4, -9.4]}, "ωB97M-V_log10_chance_per_collision": [0.0, 0.0, 0.0, 0.0], "ωB97M-V_limited_at_300_°C_by": "the reactants' meeting, so this is only a ceiling, and the need to line up can make the real rate far lower"}, "doubts": ["Some of these results are doubtful; see the notes after them."], "notes_on_the_results": {"doubts": ["A stage of the singlet path has no saddle in DFT, and its rate takes that stage to be no bottleneck.", "At 100 °C and 1 bar a complex's free energy in ωB97M-V is 108 kJ/mol under both the free reactants' and the products'. So once collisions have cooled it the pair can be held there, and the products may come far more slowly than this rate, which counts only free reactants."]}, "run_times": ["search over shapes, conformers and spins, with the learned potential OrbMol-v2 (35 atoms): 185 s on 16 vCPUs (AMD EPYC).", "ωB97X-D3(BJ) relaxations and vibrations, and single points in four functionals, in PySCF (35 atoms): 6,619 s on 16 vCPUs (AMD EPYC).", "search over shapes, conformers and spins, with the learned potential OrbMol-v2, 3 runs (10 to 23 atoms): 15 to 72 s each on 4 vCPUs (AMD EPYC).", "ωB97X-D3(BJ) relaxations and vibrations, and single points in four functionals, in PySCF (10 atoms): 106 s on 4 vCPUs (AMD EPYC).", "ωB97X-D3(BJ) relaxations and vibrations, and single points in four functionals, in PySCF, 2 runs (22 to 23 atoms): 1,598 to 1,686 s each on 8 vCPUs (AMD EPYC).", "search for a reaction's path, with the learned potential OrbMol-v2 (45 atoms): 3,357 s on 16 vCPUs (Intel Xeon).", "ωB97X-D3(BJ) single points along a path, and a saddle search from its top, in PySCF (45 atoms): 16,082 s on 32 vCPUs (AMD EPYC).", "a saddle search in PySCF, with no result as it passed its time limit: 60,004 s on 32 vCPUs (Intel Xeon).", "ωB97X-D3(BJ) saddle search and vibrations, and single points in four functionals, in PySCF (45 atoms): 41,730 s on 60 vCPUs (Intel Xeon).", "ωB97X-D3(BJ) relaxation of a complex, its vibrations, and single points in four functionals, in PySCF, 3 runs (45 atoms): 10,713 to 15,597 s each on 32 vCPUs (AMD EPYC)."]}